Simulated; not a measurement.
{"material": "P-3m1 ZrS₂(0001) on Cmm2 V₂MoO₈(010)", "family": "junctions of semiconductors and insulators", "design": {"substrate": "V2MoO8", "film": "ZrS2", "fit": 1}, "method": "One abrupt interface between two stoichiometric slabs in vacuum, at 0 K, with the film strained to the substrate. Indices are on the axes of each space group's standard setting. Each crystal was relaxed beforehand in r²SCAN+rVV10 in VASP. The learned potential PET-MAD ranked its faces and endings, and with D3 chose the arrangement, and but for magnetic metals and some other magnets set the film's thinning and inner displacements and each slab's far face, which DFT holds as they are. r²SCAN+rVV10 in our DFT code (PAW, 480 eV, dipole correction) relaxed up to 6 Å on each side of the interface, and the same atoms of each slab alone, for up to three pairs of endings. The values are those of the pair with the highest work of separation less the cost of its two cuts, which is the potential's less what the bare slabs gain in DFT. Band edges are those of the unstrained bulk crystals in HSE06, plus any spin–orbit shift from r²SCAN in VASP, lined up by the atoms' potentials in each slab's middle, and followed to the interface along any field there.", "check_against_measurements": {"summary": "The valence offsets were compared with published measurements on 103 pairs, whatever face was measured, and the conduction offsets on 40, many of them derived from measured gaps. They were 0.91 and 0.93 eV off (root mean square). Half of the valence offsets were within 0.38 eV, but 19 missed by over 1 eV, and the worst by 3.9 eV. Sorted afterwards, those with a face that is said to be made neutral by a partly filled plane, or with a warning of a field, did no better than predicting no change, and those with a gap of over 6 eV were about 1.2 eV off. The work and the dipole are unchecked. About a fifth of the library was added after this comparison: most of its magnets, ordered alloys and semimetals, every crystal of over 24 atoms, and those with Pr, Nd or a noble gas.", "properties": {"valence offset": {"bar": "missed, with a mean error in a change of 0.92 eV, against a bar of 0.35 and 1.76 for predicting no change", "least_change_taken_as_resolved": "0.95 eV"}, "conduction offset": {"bar": "missed, with a mean error in a change of 0.70 eV, against a bar of 0.35 and 1.42 for predicting no change", "least_change_taken_as_resolved": "0.95 eV"}}}, "known_limit": "Our DFT code often warns that a k-mesh, which is shifted off Γ, lacks the crystal's symmetry. For 107 bulk crystals with that warning, the HSE06 gaps were within 0.1 eV of VASP's. Its effect on the slabs is untested.", "warnings": ["Nothing tests how far the two crystals would react in time, or whether this interface could be grown. Other faces, endings or oxygen contents can give very different values."], "caution": "Some of these results are doubtful; see the notes after them.", "substrate": {"formula": "V2MoO8", "space_group": "Cmm2", "lattice_lengths_A": [3.654, 19.198, 3.999], "face": "(010)", "cells_in_the_ending": 1, "outer_planes_before_relaxing": "O, VO at 0.4 Å, O at 2.1 Å", "on_the_relaxed_bare_face": "each element's outermost atom lies at a depth of 0.0 Å for O, 0.9 Å for V and 4.4 Å for Mo", "hse06_gap_eV": 1.95, "r2scan_rvv10_gap_without_spin_orbit_coupling_eV": 1.01, "spin_orbit_coupling_included": true, "bare_ionisation_energy_eV": 8.34, "bare_electron_affinity_eV": 6.39}, "film": {"formula": "ZrS2", "space_group": "P-3m1", "lattice_lengths_A": [3.678, 3.678, 5.856], "face": "(0001)", "cells_in_the_ending": 1, "outer_planes_before_relaxing": "S, Zr at 1.4 Å, S at 2.9 Å", "on_the_relaxed_bare_face": "each element's outermost atom lies at a depth of 0.0 Å for S and 1.4 Å for Zr", "note": "The lattice lengths are the unstrained crystal's, and the bare levels the strained film's.", "hse06_gap_eV": 1.67, "r2scan_rvv10_gap_without_spin_orbit_coupling_eV": 1.17, "spin_orbit_coupling_included": true, "bare_ionisation_energy_eV": 6.92, "bare_electron_affinity_eV": 5.25}, "fit": "6 cells of ZrS₂(0001) on 5 of V₂MoO₈(010), with [11-20] along [100], in 73.1 Å² and 237 atoms; the film is strained by +4.6% and −0.6% in the plane and −0.9% along its normal", "values": {"valence_offset_eV": 1.16, "conduction_offset_eV": 0.88, "work_of_separation_J_per_m2": 0.27, "shortest_distance_across_A": 3.04, "interface_dipole_eV": -0.26, "alignment": "staggered (type II), with the lower conduction edge in V₂MoO₈ and the higher valence edge in ZrS₂"}, "standard_errors": {}, "definitions": {"valence_offset_eV": "The film's valence edge less the substrate's.", "conduction_offset_eV": "The film's conduction edge less the substrate's.", "work_of_separation_J_per_m2": "The energy to part the interface into two relaxed slabs, with the film still strained.", "shortest_distance_across_A": "The shortest distance between an atom of the substrate and one of the film.", "interface_dipole_eV": "How far joining raises the film's levels against the substrate's, from where a common vacuum level puts them."}, "search": ["the learned potential PET-MAD, with D3's dispersion, relaxed 32 placings, and has a work of separation of 0.31 J/m² for this one", "V₂MoO₈ ends, before relaxing and in one cell of its face, in O, VO at 0.4 Å, O at 2.1 Å", "ZrS₂ ends, before relaxing and in one cell of its face, in S, Zr at 1.4 Å, S at 2.9 Å"], "other_endings": [], "bonding": "shortest distance across 3.04 Å (S–O, the film's atom first); contacts within 1.17 times their covalent radii and 0.7 Å of both atoms' shortest: none", "structure": {"cell_A": [[3.654, 0.0, 0.0], [0.0, 19.996, 0.0], [0.0, 0.0, 64.0]], "symbols": "O V O O Mo O O O O V O O V O O Mo O O O O V O O V O O Mo O O O O V O O V O O Mo O O O O V O O V O O Mo O O O O V O O V O O Mo O O O O V O O V O O Mo O O O O V O O V O O Mo O O O O V O O V O O Mo O O O O V O O V O O Mo O O O O V O O V O O Mo O O O O V O O V O O Mo O O O O V O O V O O Mo O O O O V O O V O O Mo O O O O V O O V O O Mo O O O O V O S Zr S S Zr S S Zr S S Zr S S Zr S S Zr S S Zr S S Zr S S Zr S S Zr S S Zr S S Zr S S Zr S S Zr S S Zr S S Zr S S Zr S S Zr S S Zr S S Zr S S Zr S S Zr S S Zr S S Zr S", "substrate_atoms": 165, "positions_from_the_learned_potential_A": [[1.7, 3.45, 6.92], [0.07, 3.78, 7.33], [3.59, 1.37, 7.09], [3.65, 3.6, 9.06], [3.52, 3.91, 10.93], [3.57, 1.61, 10.94], [1.77, 3.53, 10.94], [3.65, 3.6, 12.8], [0.0, 1.58, 14.52], [0.0, 3.97, 14.53], [1.83, 3.65, 14.93], [0.0, 3.65, 16.51], [1.83, 3.97, 16.91], [1.83, 1.58, 16.92], [1.83, 3.6, 18.65], [1.83, 3.9, 20.52], [1.83, 1.6, 20.52], [0.0, 3.53, 20.52], [1.83, 3.6, 22.4], [1.83, 1.58, 24.12], [1.83, 3.97, 24.13], [0.0, 3.65, 24.53], [1.83, 3.65, 26.11], [3.65, 3.97, 26.51], [0.0, 1.58, 26.52], [0.0, 3.6, 28.25], [0.06, 3.87, 30.1], [3.62, 1.58, 30.05], [1.84, 3.5, 30.12], [0.01, 3.38, 31.97], [3.6, 1.17, 34.22], [0.18, 3.1, 33.66], [1.81, 2.86, 33.83], [1.7, 7.45, 6.92], [0.07, 7.78, 7.33], [3.59, 5.37, 7.09], [3.65, 7.6, 9.06], [3.52, 7.91, 10.93], [3.57, 5.61, 10.94], [1.77, 7.53, 10.94], [3.65, 7.6, 12.8], [0.0, 5.58, 14.52], [0.0, 7.97, 14.53], [1.83, 7.65, 14.93], [0.0, 7.65, 16.51], [1.83, 7.97, 16.91], [1.83, 5.58, 16.92], [1.83, 7.6, 18.65], [1.83, 7.9, 20.52], [1.83, 5.6, 20.52], [0.0, 7.53, 20.52], [1.83, 7.6, 22.4], [1.83, 5.58, 24.12], [1.83, 7.97, 24.13], [0.0, 7.65, 24.53], [1.83, 7.65, 26.11], [3.65, 7.97, 26.51], [0.0, 5.58, 26.52], [0.0, 7.6, 28.25], [3.54, 7.97, 30.2], [0.02, 5.56, 30.19], [1.8, 7.58, 30.02], [0.01, 7.57, 31.94], [0.01, 4.65, 34.32], [0.26, 6.35, 33.44], [1.89, 6.06, 33.04], [1.7, 11.45, 6.92], [0.07, 11.78, 7.33], [3.59, 9.36, 7.09], [3.65, 11.6, 9.06], [3.52, 11.91, 10.93], [3.57, 9.61, 10.94], [1.77, 11.53, 10.94], [3.65, 11.6, 12.8], [0.0, 9.58, 14.52], [0.0, 11.97, 14.53], [1.83, 11.65, 14.93], [0.0, 11.65, 16.51], [1.83, 11.97, 16.91], [1.83, 9.58, 16.92], [1.83, 11.6, 18.65], [1.83, 11.9, 20.52], [1.83, 9.6, 20.52], [0.0, 11.53, 20.52], [1.83, 11.6, 22.4], [1.83, 9.58, 24.12], [1.83, 11.97, 24.13], [0.0, 11.65, 24.53], [1.83, 11.65, 26.11], [3.65, 11.97, 26.51], [0.0, 9.58, 26.52], [0.0, 11.6, 28.25], [3.62, 11.9, 30.09], [3.6, 9.7, 30.21], [1.8, 11.56, 30.19], [3.6, 11.82, 32.09], [0.29, 7.35, 34.66], [3.48, 12.12, 33.74], [1.82, 11.67, 34.15], [1.7, 15.45, 6.92], [0.07, 15.78, 7.33], [3.59, 13.36, 7.09], [3.65, 15.6, 9.06], [3.52, 15.91, 10.93], [3.57, 13.61, 10.94], [1.77, 15.53, 10.94], [3.65, 15.6, 12.8], [0.0, 13.57, 14.52], [0.0, 15.97, 14.53], [1.83, 15.65, 14.93], [0.0, 15.65, 16.51], [1.83, 15.97, 16.91], [1.83, 13.57, 16.92], [1.83, 15.6, 18.65], [1.83, 15.89, 20.52], [1.83, 13.6, 20.52], [0.0, 15.53, 20.52], [1.83, 15.6, 22.4], [1.83, 13.57, 24.12], [1.83, 15.97, 24.13], [0.0, 15.65, 24.53], [1.83, 15.65, 26.11], [3.65, 15.97, 26.51], [0.0, 13.57, 26.52], [0.0, 15.6, 28.25], [0.05, 15.9, 30.1], [3.63, 13.6, 30.08], [1.84, 15.52, 30.15], [0.01, 15.71, 32.02], [3.52, 13.73, 33.96], [0.09, 15.92, 33.74], [1.7, 15.64, 34.14], [1.7, 19.45, 6.92], [0.07, 19.78, 7.33], [3.59, 17.36, 7.09], [3.65, 19.59, 9.06], [3.52, 19.91, 10.93], [3.57, 17.61, 10.94], [1.77, 19.52, 10.94], [3.65, 19.6, 12.8], [0.0, 17.57, 14.52], [0.0, 19.97, 14.53], [1.83, 19.65, 14.93], [0.0, 19.65, 16.51], [1.83, 19.97, 16.91], [1.83, 17.57, 16.92], [1.83, 19.6, 18.65], [1.83, 19.89, 20.52], [1.83, 17.6, 20.52], [0.0, 19.53, 20.52], [1.83, 19.6, 22.4], [1.83, 17.57, 24.12], [1.83, 19.97, 24.13], [0.0, 19.65, 24.53], [1.83, 19.65, 26.11], [3.65, 19.97, 26.51], [0.0, 17.57, 26.52], [0.0, 19.6, 28.25], [3.56, 19.89, 30.08], [0.02, 17.6, 30.08], [1.81, 19.5, 30.13], [0.03, 19.65, 31.98], [3.56, 17.54, 33.97], [0.15, 19.58, 33.69], [1.76, 19.32, 33.98], [0.16, 13.87, 57.08], [1.98, 14.99, 55.67], [1.98, 12.8, 54.26], [0.16, 13.92, 51.34], [1.99, 15.05, 49.93], [1.99, 12.84, 48.52], [0.16, 13.92, 45.53], [1.99, 15.05, 44.13], [1.99, 12.84, 42.72], [0.15, 13.98, 39.81], [1.98, 15.09, 38.4], [1.99, 12.92, 37.01], [1.98, 10.54, 57.08], [0.15, 11.66, 55.67], [0.15, 9.47, 54.26], [1.98, 10.59, 51.34], [0.16, 11.72, 49.93], [0.16, 9.51, 48.52], [1.98, 10.59, 45.53], [0.16, 11.72, 44.13], [0.16, 9.51, 42.72], [1.99, 10.6, 39.76], [0.16, 11.77, 38.42], [0.17, 9.66, 36.9], [0.16, 7.2, 57.08], [1.98, 8.33, 55.67], [1.98, 6.13, 54.26], [0.16, 7.26, 51.34], [1.99, 8.39, 49.93], [1.99, 6.18, 48.52], [0.16, 7.26, 45.53], [1.99, 8.39, 44.13], [1.99, 6.18, 42.72], [0.17, 7.36, 39.68], [2.0, 8.43, 38.23], [2.0, 6.21, 36.92], [1.98, 3.87, 57.08], [0.15, 5.0, 55.67], [0.15, 2.8, 54.26], [1.98, 3.92, 51.34], [0.16, 5.05, 49.93], [0.16, 2.84, 48.52], [1.98, 3.92, 45.53], [0.16, 5.05, 44.13], [0.16, 2.84, 42.72], [2.0, 4.0, 39.76], [0.18, 5.12, 38.33], [0.17, 2.88, 36.99], [0.16, 0.54, 57.08], [1.98, 1.66, 55.67], [1.98, 19.46, 54.26], [0.16, 0.59, 51.34], [1.99, 1.72, 49.93], [1.99, 19.51, 48.52], [0.16, 0.59, 45.53], [1.99, 1.72, 44.13], [1.99, 19.51, 42.72], [0.17, 0.65, 39.81], [1.99, 1.78, 38.4], [1.99, 19.57, 37.01], [1.98, 17.2, 57.08], [0.15, 18.33, 55.67], [0.15, 16.13, 54.26], [1.98, 17.25, 51.34], [0.16, 18.38, 49.93], [0.16, 16.17, 48.52], [1.98, 17.25, 45.53], [0.16, 18.38, 44.13], [0.16, 16.17, 42.72], [1.98, 17.3, 39.8], [0.16, 18.44, 38.41], [0.15, 16.23, 37.0]], "relaxed_positions_A": [[1.7, 3.45, 6.92], [0.07, 3.78, 7.33], [3.59, 1.37, 7.09], [3.65, 3.6, 9.06], [3.52, 3.91, 10.93], [3.57, 1.61, 10.94], [1.77, 3.53, 10.94], [3.65, 3.6, 12.8], [0.0, 1.58, 14.52], [0.0, 3.97, 14.53], [1.83, 3.65, 14.93], [0.0, 3.65, 16.51], [1.83, 3.97, 16.91], [1.83, 1.58, 16.92], [1.83, 3.6, 18.65], [1.83, 3.9, 20.52], [1.83, 1.6, 20.52], [0.0, 3.53, 20.52], [1.83, 3.6, 22.4], [1.83, 1.58, 24.12], [1.83, 3.97, 24.13], [0.0, 3.65, 24.53], [1.83, 3.65, 26.11], [3.65, 3.97, 26.51], [0.0, 1.58, 26.52], [0.0, 3.6, 28.25], [0.12, 3.88, 30.1], [3.61, 1.58, 30.07], [1.86, 3.5, 30.09], [-0.02, 3.42, 31.96], [3.6, 1.13, 34.22], [0.16, 3.1, 33.66], [1.79, 2.83, 33.78], [1.7, 7.45, 6.92], [0.07, 7.78, 7.33], [3.59, 5.37, 7.09], [3.65, 7.6, 9.06], [3.52, 7.91, 10.93], [3.57, 5.61, 10.94], [1.77, 7.53, 10.94], [3.65, 7.6, 12.8], [0.0, 5.58, 14.52], [0.0, 7.97, 14.53], [1.83, 7.65, 14.93], [0.0, 7.65, 16.51], [1.83, 7.97, 16.91], [1.83, 5.58, 16.92], [1.83, 7.6, 18.65], [1.83, 7.9, 20.52], [1.83, 5.6, 20.52], [0.0, 7.53, 20.52], [1.83, 7.6, 22.4], [1.83, 5.58, 24.12], [1.83, 7.97, 24.13], [0.0, 7.65, 24.53], [1.83, 7.65, 26.11], [3.65, 7.97, 26.51], [0.0, 5.58, 26.52], [0.0, 7.6, 28.25], [3.57, 7.94, 30.19], [0.05, 5.57, 30.18], [1.82, 7.56, 30.02], [0.02, 7.57, 31.94], [0.0, 4.62, 34.33], [0.26, 6.36, 33.41], [1.89, 6.03, 33.03], [1.7, 11.45, 6.92], [0.07, 11.78, 7.33], [3.59, 9.36, 7.09], [3.65, 11.6, 9.06], [3.52, 11.91, 10.93], [3.57, 9.61, 10.94], [1.77, 11.53, 10.94], [3.65, 11.6, 12.8], [0.0, 9.58, 14.52], [0.0, 11.97, 14.53], [1.83, 11.65, 14.93], [0.0, 11.65, 16.51], [1.83, 11.97, 16.91], [1.83, 9.58, 16.92], [1.83, 11.6, 18.65], [1.83, 11.9, 20.52], [1.83, 9.6, 20.52], [0.0, 11.53, 20.52], [1.83, 11.6, 22.4], [1.83, 9.58, 24.12], [1.83, 11.97, 24.13], [0.0, 11.65, 24.53], [1.83, 11.65, 26.11], [3.65, 11.97, 26.51], [0.0, 9.58, 26.52], [0.0, 11.6, 28.25], [3.76, 11.86, 30.09], [3.63, 9.67, 30.21], [1.84, 11.52, 30.19], [3.6, 11.76, 32.07], [0.27, 7.36, 34.63], [3.47, 12.05, 33.74], [1.84, 11.59, 34.14], [1.7, 15.45, 6.92], [0.07, 15.78, 7.33], [3.59, 13.36, 7.09], [3.65, 15.6, 9.06], [3.52, 15.91, 10.93], [3.57, 13.61, 10.94], [1.77, 15.53, 10.94], [3.65, 15.6, 12.8], [0.0, 13.57, 14.52], [0.0, 15.97, 14.53], [1.83, 15.65, 14.93], [0.0, 15.65, 16.51], [1.83, 15.97, 16.91], [1.83, 13.57, 16.92], [1.83, 15.6, 18.65], [1.83, 15.89, 20.52], [1.83, 13.6, 20.52], [0.0, 15.53, 20.52], [1.83, 15.6, 22.4], [1.83, 13.57, 24.12], [1.83, 15.97, 24.13], [0.0, 15.65, 24.53], [1.83, 15.65, 26.11], [3.65, 15.97, 26.51], [0.0, 13.57, 26.52], [0.0, 15.6, 28.25], [0.14, 15.87, 30.11], [3.7, 13.57, 30.1], [1.88, 15.48, 30.12], [-0.01, 15.63, 32.01], [3.53, 13.65, 33.97], [0.08, 15.85, 33.74], [1.69, 15.57, 34.13], [1.7, 19.45, 6.92], [0.07, 19.78, 7.33], [3.59, 17.36, 7.09], [3.65, 19.59, 9.06], [3.52, 19.91, 10.93], [3.57, 17.61, 10.94], [1.77, 19.52, 10.94], [3.65, 19.6, 12.8], [0.0, 17.57, 14.52], [0.0, 19.97, 14.53], [1.83, 19.65, 14.93], [0.0, 19.65, 16.51], [1.83, 19.97, 16.91], [1.83, 17.57, 16.92], [1.83, 19.6, 18.65], [1.83, 19.89, 20.52], [1.83, 17.6, 20.52], [0.0, 19.53, 20.52], [1.83, 19.6, 22.4], [1.83, 17.57, 24.12], [1.83, 19.97, 24.13], [0.0, 19.65, 24.53], [1.83, 19.65, 26.11], [3.65, 19.97, 26.51], [0.0, 17.57, 26.52], [0.0, 19.6, 28.25], [3.54, 19.88, 30.09], [0.07, 17.57, 30.12], [1.81, 19.48, 30.1], [0.04, 19.64, 31.97], [3.56, 17.48, 33.93], [0.14, 19.55, 33.69], [1.76, 19.27, 33.98], [0.13, 13.81, 57.12], [1.96, 14.94, 55.71], [1.96, 12.74, 54.31], [0.14, 13.87, 51.38], [1.97, 14.99, 49.97], [1.96, 12.79, 48.56], [0.14, 13.87, 45.58], [1.97, 14.99, 44.17], [1.96, 12.79, 42.76], [0.1, 13.93, 39.79], [1.92, 15.04, 38.38], [1.92, 12.86, 36.99], [1.96, 10.48, 57.12], [0.13, 11.61, 55.71], [0.13, 9.41, 54.31], [1.96, 10.53, 51.38], [0.14, 11.66, 49.97], [0.14, 9.45, 48.56], [1.96, 10.53, 45.58], [0.14, 11.66, 44.17], [0.14, 9.45, 42.76], [1.93, 10.56, 39.77], [0.1, 11.71, 38.41], [0.11, 9.58, 36.91], [0.13, 7.15, 57.12], [1.96, 8.27, 55.71], [1.96, 6.08, 54.31], [0.14, 7.2, 51.38], [1.97, 8.33, 49.97], [1.96, 6.12, 48.56], [0.14, 7.2, 45.58], [1.97, 8.33, 44.17], [1.96, 6.12, 42.76], [0.11, 7.3, 39.71], [1.94, 8.38, 38.26], [1.95, 6.16, 36.94], [1.96, 3.81, 57.12], [0.13, 4.94, 55.71], [0.13, 2.74, 54.31], [1.96, 3.87, 51.38], [0.14, 5.0, 49.97], [0.14, 2.79, 48.56], [1.96, 3.87, 45.58], [0.14, 5.0, 44.17], [0.14, 2.79, 42.76], [1.95, 3.94, 39.77], [0.12, 5.07, 38.35], [0.11, 2.82, 36.98], [0.13, 0.48, 57.12], [1.96, 1.61, 55.71], [1.96, 19.41, 54.31], [0.14, 0.54, 51.38], [1.97, 1.66, 49.97], [1.96, 19.45, 48.56], [0.14, 0.54, 45.58], [1.97, 1.66, 44.17], [1.96, 19.45, 42.76], [0.11, 0.59, 39.8], [1.94, 1.73, 38.4], [1.94, 19.51, 37.0], [1.96, 17.14, 57.12], [0.13, 18.27, 55.71], [0.13, 16.08, 54.31], [1.96, 17.2, 51.38], [0.14, 18.33, 49.97], [0.14, 16.12, 48.56], [1.96, 17.2, 45.58], [0.14, 18.33, 44.17], [0.14, 16.12, 42.76], [1.93, 17.24, 39.79], [0.1, 18.4, 38.4], [0.09, 16.17, 36.96]], "largest_force_eV_per_A": 0.074}, "notes_on_the_results": {"warnings": ["Alone, the slab of V₂MoO₈ has states deep in its gap, as a face that isn't fully reconstructed does. Its bare levels, the dipole and the work may therefore be far from a real surface's, and so may the line-up where the crystals hardly bond.", "The joined cell has rearranged, moving an atom of O in V₂MoO₈ by 2.4 Å, and another search could end elsewhere.", "Alone, the slab of V₂MoO₈ has rearranged, moving an atom of O by 2.6 Å, much as in the joined cell. Its bare levels are that slab's, and the work is measured against it."]}, "run_times": ["structure search with the learned potential PET-MAD and D3 (237 atoms): 604 s on 16 vCPUs (Intel Xeon).", "r²SCAN+rVV10 potentials and edges of a bulk crystal in our DFT code, 2 runs (3 to 11 atoms): 11 to 14 s each on 16 vCPUs (Intel Xeon).", "HSE06 band edges of a bulk crystal in our DFT code, 2 runs (3 to 11 atoms): 8 to 19 s each on 16 vCPUs (AMD EPYC, Intel Xeon).", "r²SCAN+rVV10 relaxation of a slab in our DFT code, 3 runs (72 to 237 atoms): 59 to 2,534 s each on 16 vCPUs (Intel Xeon).", "r²SCAN+rVV10 single point of a slab in our DFT code (237 atoms): 287 s on 60 vCPUs (Intel Xeon).", "r²SCAN+rVV10 single point of a slab in our DFT code, 2 runs (72 to 165 atoms): 98 to 340 s each on 16 vCPUs (Intel Xeon)."]}